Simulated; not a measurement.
{"material": "P4/mmm NbIr(101) on R-3c Al₂O₃(0001)", "family": "metals on semiconductors and insulators", "design": {"substrate": "Al2O3", "film": "NbIr", "fit": 1}, "method": "One abrupt interface between two stoichiometric slabs in vacuum, at 0 K, with the film strained to the substrate. Each crystal was relaxed beforehand in r²SCAN+rVV10 in VASP. The learned potential PET-MAD ranked its faces and endings, and with D3 chose the arrangement, and but for a ferromagnet set the film's thinning and inner displacements and each slab's far face, which DFT holds as they are. r²SCAN+rVV10 in our DFT code (PAW, 480 eV, dipole correction) relaxed up to 6 Å on each side of the interface, and the same atoms of each slab alone, for up to three pairs of endings. The values are those of the pair with the highest work of separation less what its two cuts cost in the potential. Band edges are those of the unstrained bulk crystals in HSE06, plus any spin–orbit shift from r²SCAN in VASP, lined up by the atoms' potentials in each slab's middle, and followed to the interface along any field there.", "check_against_measurements": {"summary": "The barriers were compared with published measurements on 249 pairs, whatever face was measured and with a pair's two barriers related by its measured gap, and were 0.45 eV off for electrons and 0.53 for holes (root mean square), with the largest misses on wide gaps. Their differences between two substrates under one metal beat predicting none, though for electrons only narrowly without the gaps of over 5 eV, but those between two metals on one substrate didn't: they were 0.44 eV off against 0.38, though 70% of those measured at 0.2 eV or more had the right sign. The works were compared with those of 62 pairs, mostly from liquid drops on ceramics or glass and then raised by 28% (the median by which the solid metals' calculated surface energies exceed their liquids' measured surface tensions), and were 0.76 J/m² too high on average, most of all on nitrides, SiC and diamond, and their differences were worse than predicting none (1.04 against 0.54 J/m²). The dipole is unchecked. Where two metals' barriers were calculated to differ by 0.65 eV or more, the measured difference was typically a third of that, so a ranking of metals is the calculation's, and may not hold in real contacts. The 25 electron barriers that were calculated at 0.6 eV or less, with 1.5 eV or more for holes, were 0.5 eV too low on average. About a fifth of the library was added after this comparison: most of its magnets, ordered alloys and semimetals, every crystal of over 24 atoms, and those with Pr, Nd or a noble gas. Eleven electron barriers with those metals, seven of them Cr's, were then 0.77 eV off, or 0.43 without Cr on BN, which was 2.2 eV too low. Three more were stopped unfinished.", "properties": {"electron barrier": {"bar": "missed, with an error in a change of substrate of 0.63 eV, against a bar of 0.40 and 1.31 for predicting no change", "least_change_taken_as_resolved": "0.65 eV"}, "hole barrier": {"bar": "missed, with an error in a change of substrate of 0.80 eV, against a bar of 0.40 and 1.71 for predicting no change", "least_change_taken_as_resolved": "0.8 eV"}}, "failed": {"a barrier's change between two metals on one substrate": "an error of 0.44 eV, against a bar of 0.40 and 0.38 for predicting no change", "work of separation": "an error in a change of 1.04 J/m², against a bar of 0.45 and 0.54 for predicting no change"}}, "known_limit": "Against measurements of liquid metals on crystals with a gap, this method's works of separation did worse than predicting no change. They are those of ideal, clean faces, and can be many times the measured ones, above all on diamond, SiC and nitrides. Our DFT code often warns that a k-mesh, which is shifted off Γ, lacks the crystal's symmetry. For 107 bulk crystals with that warning, the HSE06 gaps were within 0.1 eV of VASP's. Its effect on the slabs is untested.", "warnings": ["Nothing tests whether the two crystals would react, or whether this interface could be grown. Other faces, endings or oxygen contents can give very different values."], "substrate": {"formula": "Al2O3", "space_group": "R-3c", "lattice_lengths_A": [4.749, 4.749, 12.952], "face": "(0001)", "cells_in_the_ending": 1, "outer_planes_before_relaxing": "Al, O₃ at 0.8 Å, Al at 1.7 Å, Al at 2.2 Å", "hse06_gap_eV": 8.2, "spin_orbit_coupling_included": false, "bare_ionisation_energy_eV": 7.6, "bare_electron_affinity_eV": -0.6}, "film": {"formula": "NbIr", "space_group": "P4/mmm", "lattice_lengths_A": [2.853, 2.853, 3.857], "face": "(101)", "cells_in_the_ending": 1, "outer_planes_before_relaxing": "NbIr, NbIr at 2.3 Å", "bare_work_function_eV": 4.42}, "fit": "3 cells of NbIr(101) on 2 of Al₂O₃(0001), with [10-1] along [1-210], in 39.1 Å² and 116 atoms; the film is strained by −1.0% and −3.9% in the plane and +2.1% along its normal", "values": {"electron_barrier_eV": 4.27, "hole_barrier_eV": 3.92, "work_of_separation_J_per_m2": 2.09, "shortest_distance_across_A": 2.22, "interface_dipole_eV": 0.75}, "standard_errors": {}, "definitions": {"electron_barrier_eV": "The substrate's conduction edge less the Fermi level.", "hole_barrier_eV": "The Fermi level less the substrate's valence edge.", "work_of_separation_J_per_m2": "The energy to part the interface into two relaxed slabs, with the film still strained.", "shortest_distance_across_A": "The shortest distance between an atom of the substrate and one of the film.", "interface_dipole_eV": "How far joining raises the film's levels against the substrate's, from where a common vacuum level puts them."}, "search": ["the learned potential PET-MAD, with D3's dispersion, relaxed 32 placings, and has a work of separation of 2.16 J/m² for this one", "Al₂O₃ ends, before relaxing and in one cell of its face, in Al, O₃ at 0.8 Å, Al at 1.7 Å, Al at 2.2 Å", "NbIr ends, before relaxing and in one cell of its face, in NbIr, NbIr at 2.3 Å"], "other_endings": [], "bonding": "shortest distance across 2.22 Å (Nb–O, the film's atom first); contacts within 1.17 times their covalent radii and 0.7 Å of both atoms' shortest: Nb–O 7.7 per nm² at 2.22–2.37 Å, Ir–Al 7.7 per nm² at 2.67–2.72 Å, Nb–Al 7.7 per nm² at 2.68–2.71 Å", "structure": {"cell_A": [[4.749, 0.0, 0.0], [0.0, 8.226, 0.0], [0.0, 0.0, 43.2]], "symbols": "Al O O O Al Al O O O Al Al O O O Al Al O O O Al Al O O O Al Al O O O Al Al O O O Al Al O O O Al Al O O O Al Al O O O Al Al O O O Al Al O O O Al Al O O O Al Al O O O Al Al O O O Al Al O O O Al Nb Ir Nb Ir Nb Ir Nb Ir Nb Ir Nb Ir Nb Ir Nb Ir Nb Ir Nb Ir Nb Ir Nb Ir Nb Ir Nb Ir Nb Ir Nb Ir Nb Ir Nb Ir", "substrate_atoms": 80, "positions_from_the_learned_potential_A": [[0.0, 2.74, 6.75], [0.8, 1.27, 6.94], [0.87, 4.17, 6.94], [3.07, 2.78, 6.94], [2.37, 1.37, 7.82], [2.37, 4.11, 8.09], [1.64, 0.09, 9.09], [3.85, 1.37, 9.09], [1.63, 2.65, 9.09], [0.0, 2.74, 9.96], [2.37, 1.37, 10.42], [0.73, 4.0, 11.26], [3.29, 2.74, 11.26], [0.73, 1.48, 11.26], [2.37, 4.11, 12.1], [0.0, 2.74, 12.58], [1.65, 2.85, 13.42], [3.83, 4.11, 13.42], [4.02, 1.26, 13.42], [2.37, 1.37, 14.26], [0.0, 0.0, 14.74], [3.1, 2.63, 15.58], [0.92, 1.37, 15.58], [3.1, 0.11, 15.58], [4.75, 2.74, 16.42], [2.37, 1.37, 16.9], [4.02, 1.48, 17.74], [1.45, 2.74, 17.74], [4.02, 4.0, 17.74], [2.38, 4.11, 18.57], [0.01, 2.75, 19.04], [0.71, 1.27, 19.89], [0.91, 4.13, 19.88], [3.14, 2.84, 19.9], [2.36, 1.37, 20.85], [4.71, 0.0, 21.2], [1.58, 0.1, 21.95], [3.91, 1.32, 22.2], [1.72, 2.7, 21.92], [0.13, 2.75, 22.49], [2.38, 6.86, 6.75], [3.18, 5.38, 6.94], [3.25, 0.06, 6.94], [0.7, 6.89, 6.94], [0.0, 5.48, 7.82], [0.0, 8.23, 8.09], [4.01, 4.2, 9.09], [1.48, 5.48, 9.09], [4.01, 6.76, 9.09], [2.37, 6.85, 9.96], [4.75, 5.48, 10.42], [3.1, 8.11, 11.26], [0.92, 6.85, 11.26], [3.1, 5.6, 11.26], [4.75, 8.23, 12.1], [2.37, 6.85, 12.58], [4.02, 6.97, 13.42], [1.45, 8.23, 13.42], [1.65, 5.37, 13.42], [4.75, 5.48, 14.26], [2.37, 4.11, 14.74], [0.73, 6.74, 15.58], [3.29, 5.48, 15.58], [0.73, 4.22, 15.58], [2.37, 6.85, 16.42], [0.0, 5.48, 16.9], [1.65, 5.6, 17.74], [3.83, 6.85, 17.74], [1.65, 8.11, 17.74], [4.75, 0.0, 18.59], [2.36, 6.86, 19.07], [3.15, 5.39, 19.92], [3.28, 0.01, 19.94], [0.69, 6.95, 19.91], [0.02, 5.47, 20.87], [2.41, 4.13, 21.14], [3.95, 4.21, 22.16], [1.5, 5.44, 21.94], [3.99, 6.85, 22.24], [2.22, 6.86, 22.59], [3.09, 6.87, 36.45], [0.71, 0.01, 36.27], [0.78, 6.86, 33.98], [3.19, 0.01, 34.17], [2.49, 6.87, 31.69], [0.11, 0.01, 31.69], [4.17, 6.87, 29.35], [1.79, 0.01, 29.35], [1.17, 6.87, 27.02], [3.53, 0.01, 26.94], [4.09, 6.86, 24.54], [1.6, 0.02, 24.77], [3.09, 1.38, 36.45], [0.71, 2.75, 36.27], [0.78, 1.38, 33.98], [3.19, 2.75, 34.17], [2.49, 1.38, 31.69], [0.11, 2.75, 31.69], [4.17, 1.38, 29.35], [1.79, 2.75, 29.35], [1.16, 1.39, 27.04], [3.52, 2.75, 26.9], [3.88, 1.33, 24.58], [1.5, 2.75, 24.77], [3.09, 4.12, 36.45], [0.71, 5.49, 36.27], [0.78, 4.12, 33.98], [3.19, 5.49, 34.17], [2.49, 4.13, 31.69], [0.11, 5.5, 31.69], [4.17, 4.13, 29.35], [1.79, 5.5, 29.35], [1.16, 4.12, 27.04], [3.53, 5.5, 26.94], [3.9, 4.19, 24.59], [1.6, 5.49, 24.77]], "relaxed_positions_A": [[0.0, 2.74, 6.75], [0.8, 1.27, 6.94], [0.87, 4.17, 6.94], [3.07, 2.78, 6.94], [2.37, 1.37, 7.82], [2.37, 4.11, 8.09], [1.64, 0.09, 9.09], [3.85, 1.37, 9.09], [1.63, 2.65, 9.09], [0.0, 2.74, 9.96], [2.37, 1.37, 10.42], [0.73, 4.0, 11.26], [3.29, 2.74, 11.26], [0.73, 1.48, 11.26], [2.37, 4.11, 12.1], [0.0, 2.74, 12.58], [1.65, 2.85, 13.42], [3.83, 4.11, 13.42], [4.02, 1.26, 13.42], [2.37, 1.37, 14.26], [0.0, 0.0, 14.74], [3.1, 2.63, 15.58], [0.92, 1.37, 15.58], [3.1, 0.11, 15.58], [4.75, 2.74, 16.42], [2.37, 1.37, 16.9], [4.02, 1.48, 17.74], [1.45, 2.74, 17.74], [4.02, 4.0, 17.74], [2.38, 4.1, 18.56], [0.01, 2.74, 19.04], [0.7, 1.27, 19.89], [0.92, 4.13, 19.87], [3.15, 2.84, 19.9], [2.34, 1.37, 20.84], [4.7, 0.01, 21.22], [1.56, 0.1, 21.94], [3.94, 1.34, 22.25], [1.75, 2.7, 21.9], [0.2, 2.77, 22.53], [2.38, 6.86, 6.75], [3.18, 5.38, 6.94], [3.25, 0.06, 6.94], [0.7, 6.89, 6.94], [0.0, 5.48, 7.82], [0.0, 8.23, 8.09], [4.01, 4.2, 9.09], [1.48, 5.48, 9.09], [4.01, 6.76, 9.09], [2.37, 6.85, 9.96], [4.75, 5.48, 10.42], [3.1, 8.11, 11.26], [0.92, 6.85, 11.26], [3.1, 5.6, 11.26], [4.75, 8.23, 12.1], [2.37, 6.85, 12.58], [4.02, 6.97, 13.42], [1.45, 8.23, 13.42], [1.65, 5.37, 13.42], [4.75, 5.48, 14.26], [2.37, 4.11, 14.74], [0.73, 6.74, 15.58], [3.29, 5.48, 15.58], [0.73, 4.22, 15.58], [2.37, 6.85, 16.42], [0.0, 5.48, 16.9], [1.65, 5.6, 17.74], [3.83, 6.85, 17.74], [1.65, 8.11, 17.74], [4.75, 0.0, 18.59], [2.36, 6.86, 19.08], [3.16, 5.39, 19.93], [3.27, 0.01, 19.95], [0.68, 6.95, 19.91], [0.03, 5.46, 20.85], [2.43, 4.14, 21.15], [3.97, 4.21, 22.19], [1.49, 5.45, 21.92], [3.95, 6.88, 22.32], [2.14, 6.87, 22.66], [3.44, 6.88, 36.5], [1.06, 0.03, 36.32], [1.13, 6.88, 34.02], [3.54, 0.03, 34.21], [2.84, 6.88, 31.73], [0.46, 0.03, 31.73], [4.52, 6.88, 29.39], [2.14, 0.03, 29.39], [1.44, 6.89, 27.14], [3.8, 0.03, 26.93], [4.05, 6.89, 24.54], [1.56, 0.03, 24.89], [3.44, 1.4, 36.5], [1.06, 2.77, 36.32], [1.13, 1.4, 34.02], [3.54, 2.77, 34.21], [2.84, 1.4, 31.73], [0.46, 2.77, 31.73], [4.52, 1.4, 29.39], [2.14, 2.77, 29.39], [1.4, 1.41, 27.17], [3.77, 2.77, 26.87], [3.82, 1.35, 24.52], [1.52, 2.78, 24.9], [3.44, 4.14, 36.5], [1.06, 5.51, 36.32], [1.13, 4.14, 34.02], [3.54, 5.51, 34.21], [2.84, 4.14, 31.73], [0.46, 5.51, 31.73], [4.52, 4.14, 29.39], [2.14, 5.51, 29.39], [1.41, 4.13, 27.17], [3.81, 5.52, 26.94], [3.84, 4.19, 24.55], [1.57, 5.52, 24.89]], "largest_force_eV_per_A": 0.072}, "run_times": ["structure search with the learned potential PET-MAD and D3 (116 atoms): 301 s on 16 vCPUs (AMD EPYC).", "r²SCAN+rVV10 potentials and edges of a bulk crystal in our DFT code (10 atoms): 8 s on 16 vCPUs (AMD EPYC).", "HSE06 band edges of a bulk crystal in our DFT code (10 atoms): 20 s on 16 vCPUs (Intel Xeon).", "r²SCAN+rVV10 relaxation of a slab in our DFT code, 3 runs (36 to 116 atoms): 38 to 299 s each on 16 vCPUs (AMD EPYC).", "r²SCAN+rVV10 single point of a slab in our DFT code, 3 runs (36 to 116 atoms): 43 to 270 s each on 16 vCPUs (AMD EPYC)."]}